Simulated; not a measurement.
{"formula": "NbP2O7", "space_group": "P2_1", "property": "effective masses", "method": {"name": "r²SCAN without spin–orbit coupling or phonons, as the bare bands' conductivity masses, averaged over each edge's carriers at 300 K", "program": "The DFT code and BoltzTraP2 26.3.1", "known_error": "We have no test on magnets or on bands as narrow as its electrons' and holes', whose masses depend strongly on the functional, and whose real carriers often hop as small polarons."}, "notes": ["A carrier's mass is the harmonic mean over directions.", "The distance to the next band is the least at one k-point, among the states within 0.1 eV of the edge.", "A density-of-states mass is that of one band with both spins which would hold as many carriers.", "The moments are held in their order, which a real crystal may have lost at 300 K. Another order, even of nearly the same energy, can halve or double a heavy mass.", "The remaining notes are on the crystal's structure and ground state.", "r²SCAN can choose the wrong magnetic order, or give one to a crystal that really has none."], "caution": "Some of these results are doubtful; see the notes after them.", "structure": {"cell": {"a": 5.024, "b": 8.352, "c": 7.019, "beta": 106.59}, "sites": [["Nb", "2a", 0.2066, 0, 0.2244], ["P", "2a", 0.2398, 0.7291, 0.6016], ["P", "2a", 0.3948, 0.3168, 0.014], ["O", "2a", 0.0034, 0.1695, 0.3268], ["O", "2a", 0.1682, 0.4415, 0.9747], ["O", "2a", 0.1368, 0.8268, 0.415], ["O", "2a", 0.2848, 0.1478, 0.011], ["O", "2a", 0.4115, 0.8525, 0.7662], ["O", "2a", 0.4204, 0.8346, 0.1242], ["O", "2a", 0.4284, 0.5913, 0.5847]], "relaxed_in": "r²SCAN", "starting_structure": "a guess, made by putting other elements into another crystal's structure, and relaxing or resizing it with learned potentials"}, "values": {"electron_mass_mₑ": 3.7, "electron_masses_by_direction_mₑ": {"at 12° from a": 1.5, "along b": 8.9, "at 12° from the normal to the ab plane": 19}, "electron_density_of_states_mass_mₑ": 3.2, "effective_density_of_conduction_states_at_300_K_per_cm3": 1.4e+20, "conduction_bottom_at": "Γ", "distance_to_the_next_conduction_band_of_its_spin_eV": 0.0, "distance_to_the_conduction_bottom_of_the_other_spin_eV": 0.51, "hole_mass_mₑ": 7.6, "hole_masses_by_direction_mₑ": {"along b": 5.6, "at 11° from the normal to the bc plane": 7.1, "at 11° from c": 13}, "hole_density_of_states_mass_mₑ": 3.8, "effective_density_of_valence_states_at_300_K_per_cm3": 1.9e+20, "valence_top_at": "Γ", "distance_to_the_next_valence_band_of_its_spin_eV": 0.01, "distance_to_the_valence_top_of_the_other_spin_eV": "over 3"}, "ground_state": {"method": "r²SCAN", "program": "dft", "energy_above_hull_meV_per_atom": 16, "magnetic_order": "ferromagnetic", "kind_of_order_is_decided_in_this_method": false}, "notes_on_the_results": {"notes": ["Holes, whose edge lies at Γ: 5.60 mₑ along b, 7.09 at 11° from the normal to the bc plane and 13.4 at 11° from c, with a harmonic mean of 7.61. Their density-of-states mass, that of one band with both spins which would hold as many carriers as all their valleys do, is 3.81 mₑ. At the edge's own wavevector, the next band of its spin lies 0.23 eV lower. Among the states within 0.1 eV of the edge, that vertical distance falls to about 0.01 eV. The other spin's edge lies about 3.57 eV lower.", "The gap of these bands, 0.53 eV, is well under HSE06's, 1.92, but HSE06 can overstate the gaps of such compounds, so either may be the nearer.", "The real crystal may be a metal, without these band edges.", "The remaining notes are on the crystal's structure and ground state.", "The magnetic order is undecided, since the lowest states are too close to rank with confidence.", "The gap depends on the order: in r²SCAN and on the same k-points, another state, with opposed spins and no net moment, has a gap that is 0.11 eV wider.", "Without a U, the gap in r²SCAN of a compound with moments on an open d shell can be several times too narrow."]}, "run_times": {"this_property": ["r²SCAN single point with band energies, 5 runs (20 atoms, 144 k-points, spin-polarised): from 46 s (bands at 65 k-points) to 74 s (bands at 320 k-points) on 16 vCPUs (AMD EPYC), summing to 5.2 min.", "BoltzTraP2, band interpolation and Boltzmann transport (20 atoms, 6 bands, 584 irreducible k-points): 5 s on 4 vCPUs (Intel Xeon).", "Together these used 84 vCPU-minutes."]}}